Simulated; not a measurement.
{"material": "P6₃/mmc Ti₂AlN(0001) on I-42m Zr₃GeO₈(101)", "family": "metals on semiconductors and insulators", "design": {"substrate": "Zr3GeO8", "film": "Ti2AlN", "fit": 1}, "method": "One abrupt interface between two stoichiometric slabs in vacuum, at 0 K, with the film strained to the substrate. Indices are on the axes of each space group's standard setting. Each crystal was relaxed beforehand in r²SCAN+rVV10 in VASP. The learned potential PET-MAD ranked its faces and endings, and with D3 chose the arrangement, and but for magnetic metals and some other magnets set the film's thinning and inner displacements and each slab's far face, which DFT holds as they are. r²SCAN+rVV10 in our DFT code (PAW, 480 eV, dipole correction) relaxed up to 6 Å on each side of the interface, and the same atoms of each slab alone, for up to three pairs of endings. The values are those of the pair with the highest work of separation less the cost of its two cuts, which is the potential's less what the bare slabs gain in DFT. Band edges are those of the unstrained bulk crystals in HSE06, plus any spin–orbit shift from r²SCAN in VASP, lined up by the atoms' potentials in each slab's middle, and followed to the interface along any field there.", "check_against_measurements": {"summary": "The barriers were compared with published measurements on 249 pairs, whatever face was measured and with a pair's two barriers related by its measured gap, and were 0.45 eV off for electrons and 0.53 for holes (root mean square), with the largest misses on wide gaps. Their differences between two substrates under one metal beat predicting none, though for electrons only narrowly without the gaps of over 5 eV, but those between two metals on one substrate didn't: they were 0.44 eV off against 0.38, though 70% of those measured at 0.2 eV or more had the right sign. The works were compared with those of 62 pairs, mostly from liquid drops on ceramics or glass and then raised by 28% (the median by which the solid metals' calculated surface energies exceed their liquids' measured surface tensions), and were 0.76 J/m² too high on average, most of all on nitrides, SiC and diamond, and their differences were worse than predicting none (1.04 against 0.54 J/m²). The dipole is unchecked. Where two metals' barriers were calculated to differ by 0.65 eV or more, the measured difference was typically a third of that, so a ranking of metals is the calculation's, and may not hold in real contacts. The 25 electron barriers that were calculated at 0.6 eV or less, with 1.5 eV or more for holes, were 0.5 eV too low on average. About a fifth of the library was added after this comparison: most of its magnets, ordered alloys and semimetals, every crystal of over 24 atoms, and those with Pr, Nd or a noble gas. Eleven electron barriers with those metals, seven of them Cr's, were then 0.77 eV off, or 0.43 without Cr on BN, which was 2.2 eV too low. Three more were stopped unfinished.", "properties": {"electron barrier": {"bar": "missed, with an error in a change of substrate of 0.63 eV, against a bar of 0.40 and 1.31 for predicting no change", "least_change_taken_as_resolved": "0.65 eV"}, "hole barrier": {"bar": "missed, with an error in a change of substrate of 0.80 eV, against a bar of 0.40 and 1.71 for predicting no change", "least_change_taken_as_resolved": "0.8 eV"}}, "failed": {"a barrier's change between two metals on one substrate": "an error of 0.44 eV, against a bar of 0.40 and 0.38 for predicting no change", "work of separation": "an error in a change of 1.04 J/m², against a bar of 0.45 and 0.54 for predicting no change"}}, "known_limit": "Against measurements of liquid metals on crystals with a gap, this method's works of separation did worse than predicting no change. They are those of ideal, clean faces, and can be many times the measured ones, above all on diamond, SiC and nitrides. Our DFT code often warns that a k-mesh, which is shifted off Γ, lacks the crystal's symmetry. For 107 bulk crystals with that warning, the HSE06 gaps were within 0.1 eV of VASP's. Its effect on the slabs is untested.", "warnings": ["Nothing tests how far the two crystals would react in time, or whether this interface could be grown. Other faces, endings or oxygen contents can give very different values."], "caution": "Some of these results are doubtful; see the notes after them.", "substrate": {"formula": "Zr3GeO8", "space_group": "I-42m", "lattice_lengths_A": [5.009, 5.009, 10.454], "face": "(101)", "cells_in_the_ending": 1, "outer_planes_before_relaxing": "ZrO, O₂ at 0.8 Å, Ge at 1.4 Å, O₂ at 2.0 Å", "on_the_relaxed_bare_face": "each element's outermost atom lies at a depth of 0.0 Å for O, 0.6 Å for Zr and 1.2 Å for Ge", "hse06_gap_eV": 5.72, "r2scan_rvv10_gap_without_spin_orbit_coupling_eV": 4.58, "spin_orbit_coupling_included": true, "bare_ionisation_energy_eV": 7.28, "bare_electron_affinity_eV": 1.57}, "film": {"formula": "Ti2AlN", "space_group": "P6_3/mmc", "lattice_lengths_A": [2.975, 2.975, 13.605], "face": "(0001)", "cells_in_the_ending": 1, "outer_planes_before_relaxing": "Ti, N at 1.2 Å, Ti at 2.3 Å", "on_the_relaxed_bare_face": "each element's outermost atom lies at a depth of 0.0 Å for Ti, 1.2 Å for N and 4.6 Å for Al", "note": "The lattice lengths are the unstrained crystal's, and the bare levels the strained film's.", "bare_work_function_eV": 4.92}, "fit": "8 cells of Ti₂AlN(0001) on 2 of Zr₃GeO₈(101), with [1-100] along [010], in 58.1 Å² and 160 atoms; the film is strained by −2.6% and −2.8% in the plane and +1.6% along its normal", "values": {"electron_barrier_eV": 0.93, "hole_barrier_eV": 4.79, "work_of_separation_J_per_m2": 3.06, "shortest_distance_across_A": 1.97, "interface_dipole_eV": 2.43}, "standard_errors": {"work_of_separation_J_per_m2": 0.01, "electron_barrier_eV": 0.03, "hole_barrier_eV": 0.03, "interface_dipole_eV": 0.03, "shortest_distance_across_A": 0.04}, "definitions": {"electron_barrier_eV": "The substrate's conduction edge less the Fermi level.", "hole_barrier_eV": "The Fermi level less the substrate's valence edge.", "work_of_separation_J_per_m2": "The energy to part the interface into two relaxed slabs, with the film still strained.", "shortest_distance_across_A": "The shortest distance between an atom of the substrate and one of the film.", "interface_dipole_eV": "How far joining raises the film's levels against the substrate's, from where a common vacuum level puts them.", "standard_errors": "Rough allowances for tied endings, a field in a slab, charge in r²SCAN's bands or a semimetal's gap on the k-mesh. They aren't statistical, and leave out the method's own error."}, "search": ["the learned potential PET-MAD, with D3's dispersion, relaxed 96 placings of 6 pairs of endings, and has a work of separation of 3.57 J/m² for this one", "Zr₃GeO₈ ends, before relaxing and in one cell of its face, in ZrO, O₂ at 0.8 Å, Ge at 1.4 Å, O₂ at 2.0 Å", "Ti₂AlN ends, before relaxing and in one cell of its face, in Ti, N at 1.2 Å, Ti at 2.3 Å"], "other_endings": ["in the same DFT with Zr₃GeO₈ ending in O, ZrO at 0.6 Å, ZrO at 1.5 Å, O at 1.8 Å (the cut goes through a plane of O₂, and leaves it partly filled, with O), which ranks 0.19 J/m² behind: electron barrier 0.87 eV, hole barrier 4.85 eV, dipole +2.37 eV and work of separation 3.04 J/m², with a bare ionisation energy of 7.40 eV for Zr₃GeO₈ and Ti–O nearest across (its joined cell's furthest atom, of O, moved 1.08 Å)", "in the same DFT with Zr₃GeO₈ ending in ZrO, O at 0.3 Å, ZrO at 1.2 Å, O₂ at 1.8 Å, which ranks 0.30 J/m² behind: electron barrier 0.98 eV, hole barrier 4.73 eV, dipole +2.21 eV and work of separation 2.76 J/m², with a bare ionisation energy of 7.44 eV for Zr₃GeO₈ and Ti–O nearest across (its joined cell's furthest atom, of O, moved 1.24 Å; less sure, for a rearranged joined cell and the start of a reaction or of mixing)", "another pair of endings ties with the first, in this ranking or in the potential's alone, so its values could have come first"], "bonding": "shortest distance across 1.97 Å (Ti–O, the film's atom first); contacts within 1.17 times their covalent radii and 0.7 Å of both atoms' shortest: Ti–O 22.4 per nm² at 1.97–2.37 Å, Ti–Zr 3.4 per nm² at 2.63–2.67 Å", "structure": {"cell_A": [[5.009, 0.0, 0.0], [0.0, 11.592, 0.0], [0.0, 0.0, 44.8]], "symbols": "O Zr O O Zr O O Ge O O Zr O O Zr O O Zr O O Ge O O Zr O O Zr O O Zr O O Ge O O Zr O O Zr O O Zr O O Ge O O Zr O O Zr O O Zr O O Ge O O Zr O O Zr O O Zr O O Ge O O Zr O O Zr O O Zr O O Ge O O Zr O O Zr O O Zr O O Ge O O Zr O Al Ti N Ti Al Ti N Ti Al Ti N Ti Al Ti N Ti Al Ti N Ti Al Ti N Ti Al Ti N Ti Al Ti N Ti Al Ti N Ti Al Ti N Ti Al Ti N Ti Al Ti N Ti Al Ti N Ti Al Ti N Ti Al Ti N Ti Al Ti N Ti", "substrate_atoms": 96, "positions_from_the_learned_potential_A": [[1.46, 1.52, 7.02], [0.29, 3.01, 7.69], [0.95, 4.84, 7.36], [3.69, 4.41, 8.36], [2.46, 0.46, 8.39], [4.07, 1.76, 8.85], [1.43, 2.84, 9.31], [2.61, 4.14, 9.71], [1.48, 5.36, 10.27], [1.53, 0.38, 10.28], [5.0, 1.65, 10.79], [3.62, 3.61, 11.04], [0.96, 3.16, 11.82], [0.01, 5.1, 11.95], [3.49, 1.23, 12.1], [1.07, 0.77, 12.82], [2.5, 2.74, 13.06], [4.02, 4.03, 13.54], [1.44, 4.87, 13.63], [0.0, 0.39, 14.19], [3.94, 1.69, 14.75], [1.52, 2.54, 14.85], [0.0, 3.82, 15.32], [1.07, 0.0, 15.56], [0.99, 5.34, 16.28], [2.5, 1.47, 16.45], [3.49, 3.39, 16.62], [1.07, 2.93, 17.34], [2.5, 4.91, 17.58], [1.52, 0.39, 18.06], [3.94, 1.24, 18.15], [0.0, 2.55, 18.71], [3.97, 3.87, 19.31], [1.56, 4.75, 19.47], [2.51, 0.17, 19.76], [1.04, 2.14, 20.11], [3.44, 1.64, 20.84], [2.57, 3.67, 21.0], [3.64, 5.57, 21.26], [1.34, 5.13, 22.24], [0.06, 1.23, 21.99], [1.49, 2.64, 22.61], [4.05, 3.3, 22.51], [0.43, 4.12, 23.49], [2.17, 0.16, 24.14], [4.72, 1.16, 24.06], [2.94, 2.13, 24.03], [2.41, 4.14, 24.97], [3.97, 7.32, 7.02], [2.79, 8.81, 7.69], [3.45, 10.64, 7.36], [1.18, 10.21, 8.36], [4.97, 6.25, 8.39], [1.57, 7.55, 8.85], [3.94, 8.64, 9.31], [0.1, 9.93, 9.71], [3.98, 11.16, 10.27], [4.03, 6.18, 10.28], [2.49, 7.44, 10.79], [1.12, 9.4, 11.04], [3.47, 8.96, 11.82], [2.52, 10.9, 11.95], [0.98, 7.02, 12.1], [3.57, 6.56, 12.82], [0.0, 8.54, 13.06], [1.52, 9.82, 13.54], [3.94, 10.67, 13.63], [2.5, 6.18, 14.19], [1.44, 7.49, 14.75], [4.02, 8.34, 14.85], [2.5, 9.62, 15.32], [3.57, 5.8, 15.56], [3.49, 11.14, 16.28], [0.0, 7.26, 16.45], [0.99, 9.19, 16.62], [3.57, 8.73, 17.34], [0.0, 10.7, 17.58], [4.02, 6.19, 18.06], [1.44, 7.04, 18.15], [2.5, 8.35, 18.71], [1.48, 9.66, 19.3], [4.09, 10.52, 19.45], [5.0, 6.01, 19.79], [3.6, 7.95, 20.07], [1.04, 7.47, 20.86], [0.07, 9.4, 20.97], [1.2, 11.3, 21.26], [3.87, 10.86, 22.06], [2.52, 6.99, 22.14], [4.07, 8.27, 22.52], [1.54, 9.17, 22.74], [2.79, 10.31, 23.33], [4.6, 6.14, 24.98], [2.16, 7.16, 24.38], [0.26, 7.99, 24.15], [3.74, 9.71, 24.76], [3.48, 7.18, 37.78], [2.64, 8.63, 35.53], [1.8, 7.18, 34.34], [3.47, 7.19, 33.15], [2.64, 8.64, 30.92], [3.45, 7.19, 28.73], [1.85, 7.17, 27.53], [2.61, 8.57, 26.2], [3.48, 10.08, 37.78], [2.64, 11.53, 35.53], [1.8, 10.08, 34.34], [3.47, 10.08, 33.15], [2.64, 11.54, 30.92], [3.45, 10.11, 28.64], [1.8, 10.07, 27.42], [2.58, 11.58, 26.22], [0.97, 8.63, 37.78], [0.13, 10.08, 35.53], [4.31, 8.63, 34.34], [0.97, 8.63, 33.15], [0.13, 10.09, 30.92], [1.0, 8.67, 28.71], [4.28, 8.65, 27.56], [0.11, 9.98, 26.33], [3.48, 1.38, 37.78], [2.64, 2.84, 35.53], [1.8, 1.39, 34.34], [3.47, 1.39, 33.15], [2.64, 2.84, 30.92], [3.5, 1.36, 28.65], [1.78, 1.37, 27.5], [2.64, 2.89, 26.51], [0.97, 11.53, 37.78], [0.13, 1.39, 35.53], [4.31, 11.53, 34.34], [0.97, 11.53, 33.15], [0.13, 1.39, 30.92], [0.94, 11.53, 28.61], [4.28, 11.54, 27.36], [0.09, 1.46, 26.11], [3.48, 4.28, 37.78], [2.64, 5.73, 35.53], [1.8, 4.29, 34.34], [3.47, 4.29, 33.15], [2.64, 5.74, 30.92], [3.48, 4.28, 28.71], [1.79, 4.35, 27.54], [2.77, 5.76, 26.15], [0.97, 2.83, 37.78], [0.13, 4.29, 35.53], [4.31, 2.84, 34.34], [0.97, 2.84, 33.15], [0.13, 4.29, 30.92], [0.96, 2.82, 28.67], [4.35, 2.86, 27.48], [0.27, 4.35, 26.15], [0.97, 5.73, 37.78], [0.13, 7.18, 35.53], [4.31, 5.74, 34.34], [0.97, 5.74, 33.15], [0.13, 7.19, 30.92], [0.99, 5.73, 28.73], [4.28, 5.68, 27.59], [0.13, 7.13, 26.62]], "relaxed_positions_A": [[1.46, 1.52, 7.02], [0.29, 3.01, 7.69], [0.95, 4.84, 7.36], [3.69, 4.41, 8.36], [2.46, 0.46, 8.39], [4.07, 1.76, 8.85], [1.43, 2.84, 9.31], [2.61, 4.14, 9.71], [1.48, 5.36, 10.27], [1.53, 0.38, 10.28], [5.0, 1.65, 10.79], [3.62, 3.61, 11.04], [0.96, 3.16, 11.82], [0.01, 5.1, 11.95], [3.49, 1.23, 12.1], [1.07, 0.77, 12.82], [2.5, 2.74, 13.06], [4.02, 4.03, 13.54], [1.44, 4.87, 13.63], [0.0, 0.39, 14.19], [3.94, 1.69, 14.75], [1.52, 2.54, 14.85], [0.0, 3.82, 15.32], [1.07, 0.0, 15.56], [0.99, 5.34, 16.28], [2.5, 1.47, 16.45], [3.49, 3.39, 16.62], [1.07, 2.93, 17.34], [2.5, 4.91, 17.58], [1.52, 0.39, 18.06], [3.94, 1.24, 18.15], [0.0, 2.55, 18.71], [3.95, 3.86, 19.25], [1.55, 4.75, 19.41], [2.51, 0.2, 19.8], [1.07, 2.14, 20.06], [3.48, 1.64, 20.82], [2.6, 3.7, 20.99], [3.66, 5.57, 21.22], [1.34, 5.17, 22.17], [0.03, 1.21, 22.08], [1.48, 2.66, 22.51], [4.04, 3.32, 22.51], [0.46, 4.1, 23.44], [1.97, 0.24, 23.91], [4.62, 1.18, 24.13], [2.85, 2.14, 24.01], [3.04, 4.14, 25.08], [3.97, 7.32, 7.02], [2.79, 8.81, 7.69], [3.45, 10.64, 7.36], [1.18, 10.21, 8.36], [4.97, 6.25, 8.39], [1.57, 7.55, 8.85], [3.94, 8.64, 9.31], [0.1, 9.93, 9.71], [3.98, 11.16, 10.27], [4.03, 6.18, 10.28], [2.49, 7.44, 10.79], [1.12, 9.4, 11.04], [3.47, 8.96, 11.82], [2.52, 10.9, 11.95], [0.98, 7.02, 12.1], [3.57, 6.56, 12.82], [0.0, 8.54, 13.06], [1.52, 9.82, 13.54], [3.94, 10.67, 13.63], [2.5, 6.18, 14.19], [1.44, 7.49, 14.75], [4.02, 8.34, 14.85], [2.5, 9.62, 15.32], [3.57, 5.8, 15.56], [3.49, 11.14, 16.28], [0.0, 7.26, 16.45], [0.99, 9.19, 16.62], [3.57, 8.73, 17.34], [0.0, 10.7, 17.58], [4.02, 6.19, 18.06], [1.44, 7.04, 18.15], [2.5, 8.35, 18.71], [1.47, 9.67, 19.24], [4.09, 10.54, 19.42], [5.03, 6.04, 19.83], [3.62, 7.98, 20.06], [1.07, 7.5, 20.78], [0.11, 9.42, 20.99], [1.17, 11.31, 21.22], [3.87, 10.86, 22.07], [2.6, 7.1, 22.13], [4.2, 8.32, 22.55], [1.64, 9.14, 22.66], [2.73, 10.37, 23.31], [5.43, 5.89, 25.14], [2.54, 7.13, 24.35], [0.48, 7.65, 24.03], [3.35, 9.96, 24.93], [3.17, 7.13, 37.8], [2.33, 8.58, 35.55], [1.49, 7.14, 34.36], [3.16, 7.14, 33.17], [2.33, 8.59, 30.94], [3.14, 7.15, 28.72], [1.5, 7.14, 27.53], [2.37, 8.53, 26.2], [3.17, 10.03, 37.8], [2.33, 11.48, 35.55], [1.49, 10.03, 34.36], [3.16, 10.03, 33.17], [2.33, 11.49, 30.94], [3.16, 10.06, 28.64], [1.53, 10.03, 27.42], [2.3, 11.49, 26.14], [0.66, 8.58, 37.8], [-0.17, 10.03, 35.55], [4.0, 8.58, 34.36], [0.66, 8.59, 33.17], [-0.18, 10.04, 30.94], [0.68, 8.62, 28.7], [3.99, 8.62, 27.53], [-0.15, 9.95, 26.28], [3.17, 1.34, 37.8], [2.33, 2.79, 35.55], [1.49, 1.34, 34.36], [3.16, 1.34, 33.17], [2.33, 2.79, 30.94], [3.18, 1.3, 28.64], [1.47, 1.31, 27.49], [2.31, 2.82, 26.49], [0.66, 11.48, 37.8], [-0.17, 1.34, 35.55], [4.0, 11.48, 34.36], [0.66, 11.48, 33.17], [-0.18, 1.34, 30.94], [0.65, 11.48, 28.63], [3.99, 11.49, 27.38], [-0.13, 1.36, 26.17], [3.17, 4.23, 37.8], [2.33, 5.69, 35.55], [1.49, 4.24, 34.36], [3.16, 4.24, 33.17], [2.33, 5.69, 30.94], [3.14, 4.24, 28.69], [1.45, 4.29, 27.5], [2.26, 5.7, 26.21], [0.66, 2.78, 37.8], [-0.17, 4.24, 35.55], [4.0, 2.79, 34.36], [0.66, 2.79, 33.17], [-0.18, 4.24, 30.94], [0.64, 2.78, 28.68], [4.01, 2.77, 27.5], [-0.26, 4.27, 26.23], [0.66, 5.68, 37.8], [-0.17, 7.13, 35.55], [4.0, 5.69, 34.36], [0.66, 5.69, 33.17], [-0.18, 7.14, 30.94], [0.64, 5.68, 28.71], [3.95, 5.65, 27.54], [-0.19, 7.12, 26.56]], "largest_force_eV_per_A": 0.06}, "notes_on_the_results": {"warnings": ["The joined cell has rearranged, moving an atom of O in Zr₃GeO₈ by 2.0 Å, and another search could end elsewhere.", "The crystals have begun to react or mix, and the values include that. These atoms have lost at least half of their shortest bonds to their own crystal, and are bonded to the other: 2 O of Zr₃GeO₈ (from Ge to Ti)."]}, "run_times": ["structure search with the learned potential PET-MAD and D3 (160 atoms): 749 s on 16 vCPUs (AMD EPYC).", "r²SCAN+rVV10 potentials and edges of a bulk crystal in our DFT code (12 atoms): 9 s on 16 vCPUs (Intel Xeon).", "HSE06 band edges of a bulk crystal in our DFT code (12 atoms): 13 s on 16 vCPUs (AMD EPYC).", "r²SCAN+rVV10 relaxation of a slab in our DFT code, 7 runs (64 to 160 atoms): 73 to 580 s each on 16 vCPUs (AMD EPYC, Intel Xeon).", "r²SCAN+rVV10 single point of a slab in our DFT code, 7 runs (64 to 160 atoms): 23 to 420 s each on 16 vCPUs (AMD EPYC, Intel Xeon)."]}